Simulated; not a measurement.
{"property": "nucleation of a metal on a surface: a small cluster, flat against heaped", "metal": "Al", "atoms": 6, "substrate": "monolayer h-BN", "series": ["Al clusters on monolayer h-BN, by the number of atoms", "Clusters of 6 atoms on monolayer h-BN, by the metal", "Clusters of 6 Al atoms, by the substrate"], "slab": "It's one free-standing layer. Its cell has 50 atoms.", "method": "Plane-wave PAW DFT, with a dipole correction, a 2×2 k-mesh and 0.03 eV of Gaussian smearing, from which the energies are extrapolated to none. r²SCAN+rVV10 (cutoff 510 eV) chose the structures. PBEsol (510 eV) and rev-vdW-DF2 (510 eV) relaxed those again wherever they give a value, with no wider search. Each of these has its own lattice constant. HSE06+D3(BJ) (510 eV) gives single points on r²SCAN+rVV10's structures. In the DFT code each final energy had a search for lower electronic states with collinear spins, which doesn't try every magnetic order. There is no spin–orbit, zero-point or thermal term, and no vibrations were calculated. The free atom is in each method's lowest state, which needn't be the real atom's.", "search": "The learned potentials PET-MAD-S v1.6.0 and PET-OMat-S v1.0.0 (with D3) and a third one relaxed 490 random, grown and altered starts, and any that split or came within 4.3 Å of its periodic image was dropped. r²SCAN+rVV10 at 450 eV on a 1×1 k-mesh shifted off Γ began to relax 22 of their low structures, and went on with 8, of which 3 had the full settings. A potential also chose some of the relaxations' steps, but every structure here ends on DFT's own forces (at most 0.06 eV/Å, or 0.08 in the other relaxed methods).", "definitions": "A cluster is heaped if an atom sits on top of others, or stands over 1.2 Å above one and clearly further from the slab, so an upright one counts. Any other is called flat, and can be tilted, puckered or even three-dimensional. Either may be a saddle. One under which a bond of the slab has parted counts apart, as reacted. Reactions, alloying and defects weren't searched for. But for their difference, the energies are of the lower of flat and heaped, and a positive binding is a gain.", "known_errors": "This method missed our own marks against measurements. In r²SCAN+rVV10, dimers' binding on metals had a median error of 47% (0.09 eV; always guessing the measured median gives 34%), too strong in 6 of 14, with the right sign in 10 of 11 changes over 0.1 eV. Lone atoms' binding, nearly all on metals, had a median error of 26% (0.53 eV; always guessing the measured median gives 15%), too strong in 21 of 26, with the right sign in 48 of 62 changes over 0.1 eV. Whether the flat cluster of six is the lower gave the observed wetting in 50 of 59 pairs, and wrongly said 'wets' in 9 and 'does not wet' in 0, while guessing that metals alone are wetted gets 50. No nitride, silica or passivated face was among these. A search of twice the effort from another seed, on 25 random pairs of this sort, ended over 0.1 eV lower for 8 of 129 structures and as much higher for 1 (by at most 1.2 eV, or 11% of that one's binding against free atoms). It found 6 forms that the first hadn't, and missed 3. With a denser mesh (and a metal one layer thicker) or a wider sheet, the binding per atom of 12 clusters of four against free atoms moved by at most 0.09 eV (2%). Heaped less flat moved by at most 0.11 eV (10% of its mean size), but for one case whose new search missed the lowest heap, by 2.0 eV.", "energies_eV": {"heaped less flat, for the whole cluster (positive if flat is lower)": {"r²SCAN+rVV10": -0.77, "PBEsol": -0.92, "rev-vdW-DF2": -0.57, "HSE06+D3(BJ)": -0.55}, "binding per atom, against lone adatoms": {"r²SCAN+rVV10": 1.87, "PBEsol": 1.89, "rev-vdW-DF2": 1.68, "HSE06+D3(BJ)": 1.66}, "binding of the last atom, against a lone adatom": {"r²SCAN+rVV10": 2.82, "PBEsol": 3.06, "rev-vdW-DF2": 2.55}, "energy per atom over the bulk metal": {"r²SCAN+rVV10": 1.57, "PBEsol": 1.56, "rev-vdW-DF2": 1.35}, "binding per atom, against free atoms": {"r²SCAN+rVV10": 2.17, "PBEsol": 2.25, "rev-vdW-DF2": 2.0, "HSE06+D3(BJ)": 2.09}, "binding against two clusters, of 4 and 2 atoms": {"r²SCAN+rVV10": 3.83, "PBEsol": 3.91, "rev-vdW-DF2": 3.48, "HSE06+D3(BJ)": 3.34}, "binding against two clusters, of 3 and 3 atoms": {"r²SCAN+rVV10": 3.88, "PBEsol": 4.08, "rev-vdW-DF2": 3.59}}, "agreement_on_the_sign": {"heaped less flat, for the whole cluster (positive if flat is lower)": "all 4 methods agree", "binding per atom, against lone adatoms": "all 4 methods agree"}, "structures_in_r²SCAN+rVV10": {"surface_cell_ang": [[12.5, 0.0], [6.25, 10.82]], "flat": {"shape": "planar", "raised_atoms": 0, "distances_between_neighbours_ang": [2.48, 2.48, 2.56, 2.56, 2.61, 2.61, 2.7, 2.85, 2.85], "each_atom's_nearest_in_the_slab_ang": ["N 3.43", "N 3.72", "N 3.69", "N 3.28", "N 3.26", "N 3.47"], "heights_over_the_clean_slab's_highest_atom_but_H_ang": [3.38, 3.62, 3.59, 3.3, 3.28, 3.41], "largest_move_of_a_slab_atom_but_H_ang": 0.09, "atoms'_Hirshfeld_moments_muB": [0.2, -0.1, 0.1, 0.3, -0.2, -0.2], "moment_of_the_cell_muB": 0.0, "highest_filled_and_lowest_empty_level_on_the_mesh_from_the_vacuum_eV": [-4.57, -3.75], "binding_within_the_cluster_lifted_off_and_frozen_eV": 11.41, "binding_of_that_frozen_cluster_to_the_slab_eV": 0.84, "distance_to_its_periodic_image_ang": 6.7, "atoms_from_its_middle_ang": ["Al -0.03 2.29 -0.05", "Al -1.34 0.20 0.19", "Al 1.34 -0.20 0.16", "Al 2.52 2.11 -0.13", "Al -2.52 -2.11 -0.15", "Al 0.03 -2.30 -0.02"], "nearest_slab_atoms_ang": ["N -2.47 -2.14 -3.41", "N 2.53 2.18 -3.42", "N 0.03 2.18 -3.49", "N 0.03 -2.15 -3.48", "B -3.72 -2.87 -3.40", "B 3.78 1.46 -3.42", "B -2.47 -0.70 -3.46", "B 2.53 3.63 -3.42", "B -1.22 -2.87 -3.44", "B 1.28 1.46 -3.48", "B 0.03 3.63 -3.45", "N 1.28 0.02 -3.52", "B 1.28 -2.87 -3.46", "N -1.22 0.02 -3.52", "B -1.22 1.46 -3.49"]}, "heaped": {"shape": "three-dimensional", "raised_atoms": 3, "distances_between_neighbours_ang": [2.55, 2.55, 2.59, 2.59, 2.61, 2.61, 2.79, 2.8, 2.83, 2.84, 2.88, 2.91], "each_atom's_nearest_in_the_slab_ang": ["N 3.42", "N 3.42", "N 3.43", "B 5.41", "B 5.40", "B 5.43"], "heights_over_the_clean_slab's_highest_atom_but_H_ang": [3.37, 3.37, 3.38, 5.37, 5.36, 5.38], "largest_move_of_a_slab_atom_but_H_ang": 0.05, "bader_charge_e": 0.07, "atoms'_Hirshfeld_moments_muB": [-0.1, 0.2, 0.0, -0.1, -0.1, 0.2], "moment_of_the_cell_muB": 0.0, "highest_filled_and_lowest_empty_level_on_the_mesh_from_the_vacuum_eV": [-4.89, -4.01], "binding_within_the_cluster_lifted_off_and_frozen_eV": 12.51, "binding_of_that_frozen_cluster_to_the_slab_eV": 0.51, "distance_to_its_periodic_image_ang": 9.6, "atoms_from_its_middle_ang": ["Al 1.40 -0.85 -1.00", "Al -1.40 -0.81 -1.00", "Al -0.02 1.66 -0.99", "Al -1.40 0.87 1.00", "Al 0.02 -1.67 0.98", "Al 1.39 0.81 1.01"], "nearest_slab_atoms_ang": ["N -1.25 -0.71 -4.42", "N 1.25 -0.71 -4.42", "N 0.00 1.45 -4.42", "B 2.51 -1.43 -4.39", "B -2.50 -1.43 -4.39", "B 0.00 2.90 -4.39", "B 0.00 -1.44 -4.41", "B -1.25 0.73 -4.41", "B 1.26 0.73 -4.41"]}}, "states_in_HSE06+D3(BJ)": {"flat": {"moment_of_the_cell_muB": 0.0, "highest_filled_and_lowest_empty_level_on_the_mesh_from_the_vacuum_eV": [-4.74, -3.68]}, "heaped": {"moment_of_the_cell_muB": 0.0, "highest_filled_and_lowest_empty_level_on_the_mesh_from_the_vacuum_eV": [-5.01, -3.86]}, "clean slab": {"band_edges_from_the_vacuum_on_a_3x3_mesh_through_Gamma_eV": [-6.57, -0.9]}, "D3's_part_of_heaped_less_flat_which_can_jump_with_coordination_eV": 0.42}, "lone_adatom": {"binding_against_the_free_atom_eV": {"r²SCAN+rVV10": 0.3, "PBEsol": 0.36, "rev-vdW-DF2": 0.32, "HSE06+D3(BJ)": 0.43}, "in_r²SCAN+rVV10": {"each_atom's_nearest_in_the_slab_ang": ["N 2.65, B 2.99, B 3.01"], "heights_over_the_clean_slab's_highest_atom_but_H_ang": [2.74], "largest_move_of_a_slab_atom_but_H_ang": 0.11, "bader_charge_e": 0.12, "atoms'_Hirshfeld_moments_muB": [0.7], "moment_of_the_cell_muB": 1.0, "highest_filled_and_lowest_empty_level_on_the_mesh_from_the_vacuum_eV": [-3.21, -2.49]}}, "free_atom's_unpaired_electrons": {"r²SCAN+rVV10": 1.0, "PBEsol": 1.0, "rev-vdW-DF2": 1.0, "HSE06+D3(BJ)": 1.0}, "bulk_metal_cohesive_energy_eV": {"r²SCAN+rVV10": 3.74, "PBEsol": 3.81, "rev-vdW-DF2": 3.35}, "clean_slab_in_r²SCAN+rVV10": {"band_edges_from_the_vacuum_on_a_3x3_mesh_through_Gamma_eV": [-6.04, -0.84]}, "other_runs": "Those of the lone adatom, the clean slab and the other references are in this pair's record of two atoms, and each smaller cluster's in its own.", "run_times": ["relaxations with a learned potential, and not DFT, 5 runs (56 atoms): 1 to 24 s each on one shared H100.", "search for a cluster's structures on the learned potential PET-MAD-S v1.6.0 (56 atoms): 347 s on 8 vCPUs (Intel Xeon).", "search for a cluster's structures on the learned potential PET-OMat-S v1.0.0 (56 atoms): 219 s on 8 vCPUs (Intel Xeon).", "r²SCAN+rVV10 points of a first look at a cluster, in the DFT code, 12 runs (56 atoms): 33 to 283 s each on 8 vCPUs (AMD EPYC, AMD EPYC 9755, Intel Xeon).", "r²SCAN+rVV10 points of a first look at a cluster (first steps chosen on PET-MAD-S v1.6.0, corrected to them), in the DFT code, 7 runs (56 atoms): 59 to 200 s each on 8 vCPUs (AMD EPYC, AMD EPYC 9755, Intel Xeon).", "r²SCAN+rVV10 points of a first look at a cluster (first steps chosen on PET-OMat-S v1.0.0, corrected to them), in the DFT code, 3 runs (56 atoms): 56 to 61 s each on 8 vCPUs (AMD EPYC).", "r²SCAN+rVV10 points that relax a cluster (first steps chosen on PET-MAD-S v1.6.0, corrected to them), in the DFT code, 4 runs (56 atoms): 44 to 149 s each on 8 vCPUs (AMD EPYC, Intel Xeon).", "r²SCAN+rVV10 points that relax a cluster, in the DFT code, 3 runs (56 atoms): 59 to 167 s each on 8 vCPUs (AMD EPYC, AMD EPYC 9755, Intel Xeon).", "r²SCAN+rVV10 points that relax a cluster, with the search for lower states (first steps chosen on PET-MAD-S v1.6.0, corrected to them), in the DFT code (56 atoms): 567 s on 16 vCPUs (Intel Xeon).", "r²SCAN+rVV10 points that relax a cluster, with the search for lower states, in the DFT code, 2 runs (56 atoms): 142 to 211 s each on 16 vCPUs (AMD EPYC).", "PBEsol points that relax a cluster, with the search for lower states (first steps chosen on PET-MAD-S v1.6.0, corrected to them), in the DFT code (56 atoms): 82 s on 16 vCPUs (AMD EPYC).", "rev-vdW-DF2 points that relax a cluster, with the search for lower states (first steps chosen on PET-MAD-S v1.6.0, corrected to them), in the DFT code (56 atoms): 89 s on 16 vCPUs (AMD EPYC).", "HSE06+D3(BJ) single point of a cluster on its slab, with the search for lower states, in the DFT code, 2 runs (56 atoms): 1,134 to 1,974 s each on 32 vCPUs (AMD EPYC 9755, Intel Xeon).", "r²SCAN+rVV10 single points of a cluster lifted off its slab, with the search for lower states, in the DFT code, 2 runs (6 atoms): 134 to 190 s each on 8 vCPUs (AMD EPYC 9755).", "PBEsol points that relax a cluster, with the search for lower states, in the DFT code (56 atoms): 106 s on 16 vCPUs (Intel Xeon).", "rev-vdW-DF2 points that relax a cluster, with the search for lower states, in the DFT code (56 atoms): 230 s on 16 vCPUs (Intel Xeon)."]}